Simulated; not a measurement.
{"formula": "FrCuPuSe3", "space_group": "Cmcm", "property": "magnetic ordering temperature, exchange couplings and magnons", "method": {"name": "r²SCAN+rVV10 fit to collinear orders' energies, with a classical Monte Carlo", "program": "The DFT code and UppASD 6.0.2", "known_error": "Our tests had too few crystals with such spins to give its error."}, "notes": ["These values belong to the calculated collinear order, which may well not be the real one, and another order would have others.", "The couplings are from the energies of collinear orders, with the relaxed crystal held. 12 runs were made, in cells of up to 24 atoms. The k-meshes have 32 to 81 points.", "The Curie–Weiss temperature is much rougher than an ordering temperature, and can have the wrong sign where couplings compete.", "With the same couplings, quantum spins S would have mean-field and Curie–Weiss temperatures (S + 1)/S times as large as these classical ones.", "The remaining notes are on the crystal's structure and ground state.", "Nearly all the compounds of Fr from which the hull is built are copies of like elements' compounds, so a missing competing phase is likelier than usual.", "A partly filled 5f shell has several states in r²SCAN, and a calculation can end in one that is up to 0.1 eV per atom above the lowest, with another gap and another ranking of the magnetic orders.", "r²SCAN puts the filled 5f levels of plutonium too high and the empty ones too low, so the real gap may be much wider than r²SCAN's.", "r²SCAN+rVV10 can choose the wrong magnetic order, or give one to a crystal that really has none."], "caution": "Some of these results are doubtful; see the notes after them.", "values": {"neel_temperature_K": null}, "structure": {"cell": {"a": 4.148, "b": 15.961, "c": 10.701}, "sites": [["Fr", "4c", 0, 0.2584, 0.25], ["Cu", "4c", 0, 0.5349, 0.25], ["Pu", "4a", 0, 0, 0], ["Se", "4c", 0, 0.9469, 0.25], ["Se", "8f", 0, 0.3857, 0.5581]], "relaxed_in": "r²SCAN+rVV10", "starting_structure": "a guess, made by putting other elements into another crystal's structure, with its cell estimated from like compounds, by learned potentials and a fit to DFT's volumes"}, "ground_state": {"method": "r²SCAN+rVV10", "program": "dft", "energy_above_hull_meV_per_atom": 0, "magnetic_order": "antiferromagnetic", "kind_of_order_is_decided_in_this_method": false}, "notes_on_the_results": {"notes": ["The fit is too poor for any of the figures below to be given as a value. Such a misfit comes from couplings of more than two spins, from orbitals that are filled differently in different orders, or from longer couplings than could be fitted.", "They are fitted to E = −Σ J e·e over pairs of unit vectors, so a positive J favours parallel spins. There are 4 couplings, out to 8.2 Å, which take in those of longer bonds. Of the couplings, 3 are too small to tell from none, and taken as none. The model lacks a coupling between spins two steps apart along a row of neighbours, at 8.3 Å, which no order in a merely doubled cell can show. The fit misses the energies by 15 meV per spin, where those energies span 79 meV per spin. The spins are Pu 4.0 μB, by the orders' net moments. Spin–orbit coupling is left out, and the functional describes the f moments of Pu badly, so what follows may be far from the truth.", "The chief couplings in meV, each with the first atom's number of such neighbours: Pu–Pu +23.1 (2 at 5.35 Å).", "All of one atom's couplings add up to: Pu +46.1 meV.", "In the model this order is stable against every small turn, so no spiral, canting or other order lies lower.", "In a classical Monte Carlo (UppASD) it orders at 4.7 K, against 178 K in mean field. Its couplings of over a twentieth of the strongest join the spins only into chains. The Monte Carlo's figure then rests on what little holds the order together, and on the shape of the sample that was simulated, so it isn't given as a value. Whether and where the real crystal orders would also depend on quantum fluctuations and on the anisotropy, which is left out. The Curie–Weiss temperature is +178 K for these classical spins.", "Magnons, by UppASD's linear spin-wave theory without anisotropy: their band is 46 meV wide, and a softer mode lies below the long waves, so no speed is given for them.", "The remaining notes are on the crystal's structure and ground state.", "The ground state's moments on plutonium are the spins alone, without the orbital moments that spin–orbit coupling brings. The real moments on plutonium, and their order, may be quite different, or they may vanish.", "The magnetic order is undecided, since the lowest states are too close to rank with confidence.", "The ground state's band edges weren't searched for again with spin–orbit coupling, so its gap with that may be too wide."]}, "run_times": {"this_property": ["r²SCAN+rVV10 single point, 12 runs (spin-polarised): from 97 s (12 atoms, 81 k-points) to 35 min (24 atoms, 36 k-points) on 16 vCPUs (Intel Xeon), summing to 2.3 h.", "UppASD, classical Heisenberg Monte Carlo temperature scan with the model's ground state and spin waves (4 spins and 4 couplings per cell, supercells of some thousands of spins): 32 s on 16 vCPUs (AMD EPYC).", "Together these used 36 vCPU-hours."]}}